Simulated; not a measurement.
{"series": "On the (110) face of a rutile dioxide, COCl₂ hands one Cl to a metal atom, while the rest of it bonds to an O atom", "what_changes": "the compound", "about": "These values are gathered from the members' own records, and the series may have further members that aren't given here. A pair of members is compared in the methods that have both. The methods disagree on it if two put it in opposite orders, each by more than any stated margin, and it's otherwise too close to tell if one is within that margin. Signs are counted likewise. A percentage is null where the mean size is within the margin. Agreement between methods doesn't show that they're right.", "quantities": [{"quantity": "the barrier from the lowest earlier minimum on the surface to the saddle, in eV", "methods_and_checks": ["A model of a step in thermal atomic layer etching. Materials and reagents are varied systematically, so this pair needn't be a known or workable etch. A star marks what is bound to the surface. Each gas is the one written molecule, though some would condense or form dimers, as those of Al and Ga do strongly. Plane-wave PAW DFT on slabs in the DFT code, with no zero-point terms. A learned potential proposed the structures, r²SCAN+rVV10 converged them, and any other method is a single point on those. This sort of step hasn't been checked against measurements on surfaces. RPBE has no dispersion term, so can put a state that dispersion binds, as it does a large adsorbed molecule, far too high. The methods' agreement is therefore also counted without it. A search with twice the effort and another seed led DFT to a highest saddle or a product over 0.1 eV lower in 8 of 28 repeated cases (by up to 1.19 eV), and to another sort of outcome in 3. On bare oxides alone, it found a lower one in 4 of 7. Products in which the halogen has also taken the site of one of the surface's O weren't sought, so the series leave out the few that turned up. "], "members": [{"member": "SnO₂", "note": "O* + COCl₂ → O–COCl* + Cl*. C goes to a bridging O that isn't bonded to that Sn atom. Its own record lists a doubt.", "r²SCAN+rVV10": 0.16, "HSE06-D3(BJ)": 0.24, "rev-vdW-DF2": 0.18, "RPBE": 0.39}, {"member": "TiO₂", "note": "O* + COCl₂ → O–COCl* + Cl*. C goes to a bridging O that isn't bonded to that Ti atom. Its own record lists a doubt.", "r²SCAN+rVV10": 0.6, "HSE06-D3(BJ)": 0.65, "rev-vdW-DF2": 0.6, "RPBE": 0.88, "ωB97M-V": 0.71}], "agreement": {"margin": 0.03, "all methods but RPBE": {"on_each_member's_sign": {"agree": 2, "disagree": 0}, "on_each_pair's_order": {"agree": 1, "disagree": 0}}, "all methods": {"on_each_member's_sign": {"agree": 2, "disagree": 0}, "on_each_pair's_order": {"agree": 1, "disagree": 0}}, "HSE06-D3(BJ) against r²SCAN+rVV10": {"on_each_member's_sign": {"agree": 2, "disagree": 0}, "on_each_pair's_order": {"agree": 1, "disagree": 0}, "mean_difference": 0.065, "mean_absolute_difference_as_percent_of_the_mean_size": 17.1, "mean_absolute_difference_in_changes_between_members_as_percent_of_their_mean_size": 6.8}, "rev-vdW-DF2 against r²SCAN+rVV10": {"on_each_member's_sign": {"agree": 2, "disagree": 0}, "on_each_pair's_order": {"agree": 1, "disagree": 0}, "mean_difference": 0.01, "mean_absolute_difference_as_percent_of_the_mean_size": 2.6, "mean_absolute_difference_in_changes_between_members_as_percent_of_their_mean_size": 4.5}, "RPBE against r²SCAN+rVV10": {"on_each_member's_sign": {"agree": 2, "disagree": 0}, "on_each_pair's_order": {"agree": 1, "disagree": 0}, "mean_difference": 0.255, "mean_absolute_difference_as_percent_of_the_mean_size": 67.1, "mean_absolute_difference_in_changes_between_members_as_percent_of_their_mean_size": 11.4}}}, {"quantity": "the largest rise on the whole way from the reactants to the products, any desorption included, in eV", "methods_and_checks": ["A model of a step in thermal atomic layer etching. Materials and reagents are varied systematically, so this pair needn't be a known or workable etch. A star marks what is bound to the surface. Each gas is the one written molecule, though some would condense or form dimers, as those of Al and Ga do strongly. Plane-wave PAW DFT on slabs in the DFT code, with no zero-point terms. A learned potential proposed the structures, r²SCAN+rVV10 converged them, and any other method is a single point on those. This sort of step hasn't been checked against measurements on surfaces. RPBE has no dispersion term, so can put a state that dispersion binds, as it does a large adsorbed molecule, far too high. The methods' agreement is therefore also counted without it. A search with twice the effort and another seed led DFT to a highest saddle or a product over 0.1 eV lower in 8 of 28 repeated cases (by up to 1.19 eV), and to another sort of outcome in 3. On bare oxides alone, it found a lower one in 4 of 7. Products in which the halogen has also taken the site of one of the surface's O weren't sought, so the series leave out the few that turned up. "], "members": [{"member": "SnO₂", "note": "O* + COCl₂ → O–COCl* + Cl*. C goes to a bridging O that isn't bonded to that Sn atom. Its own record lists a doubt.", "r²SCAN+rVV10": 0.16, "HSE06-D3(BJ)": 0.24, "rev-vdW-DF2": 0.18, "RPBE": 0.39}, {"member": "TiO₂", "note": "O* + COCl₂ → O–COCl* + Cl*. C goes to a bridging O that isn't bonded to that Ti atom. Its own record lists a doubt.", "r²SCAN+rVV10": 0.6, "HSE06-D3(BJ)": 0.65, "rev-vdW-DF2": 0.6, "RPBE": 1.02, "ωB97M-V": 0.71}], "agreement": {"margin": 0.03, "all methods but RPBE": {"on_each_member's_sign": {"agree": 2, "disagree": 0}, "on_each_pair's_order": {"agree": 1, "disagree": 0}}, "all methods": {"on_each_member's_sign": {"agree": 2, "disagree": 0}, "on_each_pair's_order": {"agree": 1, "disagree": 0}}, "HSE06-D3(BJ) against r²SCAN+rVV10": {"on_each_member's_sign": {"agree": 2, "disagree": 0}, "on_each_pair's_order": {"agree": 1, "disagree": 0}, "mean_difference": 0.065, "mean_absolute_difference_as_percent_of_the_mean_size": 17.1, "mean_absolute_difference_in_changes_between_members_as_percent_of_their_mean_size": 6.8}, "rev-vdW-DF2 against r²SCAN+rVV10": {"on_each_member's_sign": {"agree": 2, "disagree": 0}, "on_each_pair's_order": {"agree": 1, "disagree": 0}, "mean_difference": 0.01, "mean_absolute_difference_as_percent_of_the_mean_size": 2.6, "mean_absolute_difference_in_changes_between_members_as_percent_of_their_mean_size": 4.5}, "RPBE against r²SCAN+rVV10": {"on_each_member's_sign": {"agree": 2, "disagree": 0}, "on_each_pair's_order": {"agree": 1, "disagree": 0}, "mean_difference": 0.325, "mean_absolute_difference_as_percent_of_the_mean_size": 85.5, "mean_absolute_difference_in_changes_between_members_as_percent_of_their_mean_size": 43.2}}}, {"quantity": "the saddle's energy from the gas, in eV", "methods_and_checks": ["A model of a step in thermal atomic layer etching. Materials and reagents are varied systematically, so this pair needn't be a known or workable etch. A star marks what is bound to the surface. Each gas is the one written molecule, though some would condense or form dimers, as those of Al and Ga do strongly. Plane-wave PAW DFT on slabs in the DFT code, with no zero-point terms. A learned potential proposed the structures, r²SCAN+rVV10 converged them, and any other method is a single point on those. This sort of step hasn't been checked against measurements on surfaces. RPBE has no dispersion term, so can put a state that dispersion binds, as it does a large adsorbed molecule, far too high. The methods' agreement is therefore also counted without it. A search with twice the effort and another seed led DFT to a highest saddle or a product over 0.1 eV lower in 8 of 28 repeated cases (by up to 1.19 eV), and to another sort of outcome in 3. On bare oxides alone, it found a lower one in 4 of 7. Products in which the halogen has also taken the site of one of the surface's O weren't sought, so the series leave out the few that turned up. "], "members": [{"member": "SnO₂", "note": "O* + COCl₂ → O–COCl* + Cl*. C goes to a bridging O that isn't bonded to that Sn atom. Its own record lists a doubt.", "r²SCAN+rVV10": -0.91, "HSE06-D3(BJ)": -0.82, "rev-vdW-DF2": -0.63, "RPBE": 0.4}, {"member": "TiO₂", "note": "O* + COCl₂ → O–COCl* + Cl*. C goes to a bridging O that isn't bonded to that Ti atom. Its own record lists a doubt.", "r²SCAN+rVV10": -0.29, "HSE06-D3(BJ)": -0.25, "rev-vdW-DF2": -0.12, "RPBE": 1.02, "ωB97M-V": -0.21}], "agreement": {"margin": 0.03, "all methods but RPBE": {"on_each_member's_sign": {"agree": 2, "disagree": 0}, "on_each_pair's_order": {"agree": 1, "disagree": 0}}, "all methods": {"on_each_member's_sign": {"agree": 0, "disagree": 2}, "on_each_pair's_order": {"agree": 1, "disagree": 0}}, "HSE06-D3(BJ) against r²SCAN+rVV10": {"on_each_member's_sign": {"agree": 2, "disagree": 0}, "on_each_pair's_order": {"agree": 1, "disagree": 0}, "mean_difference": 0.065, "mean_absolute_difference_as_percent_of_the_mean_size": 10.8, "mean_absolute_difference_in_changes_between_members_as_percent_of_their_mean_size": 8.1}, "rev-vdW-DF2 against r²SCAN+rVV10": {"on_each_member's_sign": {"agree": 2, "disagree": 0}, "on_each_pair's_order": {"agree": 1, "disagree": 0}, "mean_difference": 0.225, "mean_absolute_difference_as_percent_of_the_mean_size": 37.5, "mean_absolute_difference_in_changes_between_members_as_percent_of_their_mean_size": 17.7}, "RPBE against r²SCAN+rVV10": {"on_each_member's_sign": {"agree": 0, "disagree": 2}, "on_each_pair's_order": {"agree": 1, "disagree": 0}, "mean_difference": 1.31, "mean_absolute_difference_as_percent_of_the_mean_size": 218.3, "mean_absolute_difference_in_changes_between_members_as_percent_of_their_mean_size": 0.0}}}, {"quantity": "the adsorption energy, in eV", "methods_and_checks": ["A model of a step in thermal atomic layer etching. Materials and reagents are varied systematically, so this pair needn't be a known or workable etch. A star marks what is bound to the surface. Each gas is the one written molecule, though some would condense or form dimers, as those of Al and Ga do strongly. Plane-wave PAW DFT on slabs in the DFT code, with no zero-point terms. A learned potential proposed the structures, r²SCAN+rVV10 converged them, and any other method is a single point on those. This sort of step hasn't been checked against measurements on surfaces. RPBE has no dispersion term, so can put a state that dispersion binds, as it does a large adsorbed molecule, far too high. The methods' agreement is therefore also counted without it. A search with twice the effort and another seed led DFT to a highest saddle or a product over 0.1 eV lower in 8 of 28 repeated cases (by up to 1.19 eV), and to another sort of outcome in 3. On bare oxides alone, it found a lower one in 4 of 7. Products in which the halogen has also taken the site of one of the surface's O weren't sought, so the series leave out the few that turned up. "], "members": [{"member": "SnO₂", "note": "O* + COCl₂ → O–COCl* + Cl*. The gas is bound as an adduct, by its C to the surface's O. Its own record lists a doubt.", "r²SCAN+rVV10": -1.25, "HSE06-D3(BJ)": -1.29, "rev-vdW-DF2": -0.9, "RPBE": 0.22}, {"member": "TiO₂", "note": "O* + COCl₂ → O–COCl* + Cl*. Its own record lists a doubt.", "r²SCAN+rVV10": -0.89, "HSE06-D3(BJ)": -0.9, "rev-vdW-DF2": -0.72, "RPBE": 0.14, "ωB97M-V": -0.92}], "agreement": {"margin": 0.03, "all methods but RPBE": {"on_each_member's_sign": {"agree": 2, "disagree": 0}, "on_each_pair's_order": {"agree": 1, "disagree": 0}}, "all methods": {"on_each_member's_sign": {"agree": 0, "disagree": 2}, "on_each_pair's_order": {"agree": 0, "disagree": 1}}, "HSE06-D3(BJ) against r²SCAN+rVV10": {"on_each_member's_sign": {"agree": 2, "disagree": 0}, "on_each_pair's_order": {"agree": 1, "disagree": 0}, "mean_difference": -0.025, "mean_absolute_difference_as_percent_of_the_mean_size": 2.3, "mean_absolute_difference_in_changes_between_members_as_percent_of_their_mean_size": 8.3}, "rev-vdW-DF2 against r²SCAN+rVV10": {"on_each_member's_sign": {"agree": 2, "disagree": 0}, "on_each_pair's_order": {"agree": 1, "disagree": 0}, "mean_difference": 0.26, "mean_absolute_difference_as_percent_of_the_mean_size": 24.3, "mean_absolute_difference_in_changes_between_members_as_percent_of_their_mean_size": 50.0}, "RPBE against r²SCAN+rVV10": {"on_each_member's_sign": {"agree": 0, "disagree": 2}, "on_each_pair's_order": {"agree": 0, "disagree": 1}, "mean_difference": 1.25, "mean_absolute_difference_as_percent_of_the_mean_size": 116.8, "mean_absolute_difference_in_changes_between_members_as_percent_of_their_mean_size": 122.2}}}, {"quantity": "the reaction energy, in eV", "methods_and_checks": ["A model of a step in thermal atomic layer etching. Materials and reagents are varied systematically, so this pair needn't be a known or workable etch. A star marks what is bound to the surface. Each gas is the one written molecule, though some would condense or form dimers, as those of Al and Ga do strongly. Plane-wave PAW DFT on slabs in the DFT code, with no zero-point terms. A learned potential proposed the structures, r²SCAN+rVV10 converged them, and any other method is a single point on those. This sort of step hasn't been checked against measurements on surfaces. RPBE has no dispersion term, so can put a state that dispersion binds, as it does a large adsorbed molecule, far too high. The methods' agreement is therefore also counted without it. A search with twice the effort and another seed led DFT to a highest saddle or a product over 0.1 eV lower in 8 of 28 repeated cases (by up to 1.19 eV), and to another sort of outcome in 3. On bare oxides alone, it found a lower one in 4 of 7. Products in which the halogen has also taken the site of one of the surface's O weren't sought, so the series leave out the few that turned up. "], "members": [{"member": "SnO₂", "note": "O* + COCl₂ → O–COCl* + Cl*. It's to the lowest product that was found, and not the path's own. Its own record lists a doubt.", "r²SCAN+rVV10": -3.05, "HSE06-D3(BJ)": -3.12, "rev-vdW-DF2": -2.52, "RPBE": -1.52}, {"member": "TiO₂", "note": "O* + COCl₂ → O–COCl* + Cl*. Its own record lists a doubt.", "r²SCAN+rVV10": -2.36, "HSE06-D3(BJ)": -2.41, "rev-vdW-DF2": -2.02, "RPBE": -0.89, "ωB97M-V": -2.42}], "agreement": {"margin": 0.03, "all methods but RPBE": {"on_each_member's_sign": {"agree": 2, "disagree": 0}, "on_each_pair's_order": {"agree": 1, "disagree": 0}}, "all methods": {"on_each_member's_sign": {"agree": 2, "disagree": 0}, "on_each_pair's_order": {"agree": 1, "disagree": 0}}, "HSE06-D3(BJ) against r²SCAN+rVV10": {"on_each_member's_sign": {"agree": 2, "disagree": 0}, "on_each_pair's_order": {"agree": 1, "disagree": 0}, "mean_difference": -0.06, "mean_absolute_difference_as_percent_of_the_mean_size": 2.2, "mean_absolute_difference_in_changes_between_members_as_percent_of_their_mean_size": 2.9}, "rev-vdW-DF2 against r²SCAN+rVV10": {"on_each_member's_sign": {"agree": 2, "disagree": 0}, "on_each_pair's_order": {"agree": 1, "disagree": 0}, "mean_difference": 0.435, "mean_absolute_difference_as_percent_of_the_mean_size": 16.1, "mean_absolute_difference_in_changes_between_members_as_percent_of_their_mean_size": 27.5}, "RPBE against r²SCAN+rVV10": {"on_each_member's_sign": {"agree": 2, "disagree": 0}, "on_each_pair's_order": {"agree": 1, "disagree": 0}, "mean_difference": 1.5, "mean_absolute_difference_as_percent_of_the_mean_size": 55.5, "mean_absolute_difference_in_changes_between_members_as_percent_of_their_mean_size": 8.7}}}]}